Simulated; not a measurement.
{"material": "I4₁/amd HfSiO₄(101) on P4/nbm BaAl₂Te₄(100)", "family": "junctions of semiconductors and insulators", "design": {"substrate": "BaAl2Te4", "film": "HfSiO4", "fit": 1}, "method": "One abrupt interface between two stoichiometric slabs in vacuum, at 0 K, with the film strained to the substrate. Indices are on the axes of each space group's standard setting. Each crystal was relaxed beforehand in r²SCAN+rVV10 in VASP. The learned potential PET-MAD ranked its faces and endings, and with D3 chose the arrangement, and but for magnetic metals and some other magnets set the film's thinning and inner displacements and each slab's far face, which DFT holds as they are. r²SCAN+rVV10 in our DFT code (PAW, 480 eV, dipole correction) relaxed up to 6 Å on each side of the interface, and the same atoms of each slab alone, for up to three pairs of endings. The values are those of the pair with the highest work of separation less the cost of its two cuts, which is the potential's less what the bare slabs gain in DFT. Band edges are those of the unstrained bulk crystals in HSE06, plus any spin–orbit shift from r²SCAN in VASP, lined up by the atoms' potentials in each slab's middle, and followed to the interface along any field there.", "check_against_measurements": {"summary": "The valence offsets were compared with published measurements on 103 pairs, whatever face was measured, and the conduction offsets on 40, many of them derived from measured gaps. They were 0.91 and 0.93 eV off (root mean square). Half of the valence offsets were within 0.38 eV, but 19 missed by over 1 eV, and the worst by 3.9 eV. Sorted afterwards, those with a face that is said to be made neutral by a partly filled plane, or with a warning of a field, did no better than predicting no change, and those with a gap of over 6 eV were about 1.2 eV off. The work and the dipole are unchecked. About a fifth of the library was added after this comparison: most of its magnets, ordered alloys and semimetals, every crystal of over 24 atoms, and those with Pr, Nd or a noble gas.", "properties": {"valence offset": {"bar": "missed, with a mean error in a change of 0.92 eV, against a bar of 0.35 and 1.76 for predicting no change", "least_change_taken_as_resolved": "0.95 eV"}, "conduction offset": {"bar": "missed, with a mean error in a change of 0.70 eV, against a bar of 0.35 and 1.42 for predicting no change", "least_change_taken_as_resolved": "0.95 eV"}}}, "warnings": ["Nothing tests how far the two crystals would react in time, or whether this interface could be grown. Other faces, endings or oxygen contents can give very different values."], "caution": "Some of these results are doubtful; see the notes after them.", "substrate": {"formula": "BaAl2Te4", "space_group": "P4/nbm", "lattice_lengths_A": [8.543, 8.543, 6.718], "face": "(100)", "cells_in_the_ending": 1, "outer_planes_before_relaxing": "Te₂, BaAl₂ at 1.4 Å, Te₂ at 2.9 Å", "on_the_relaxed_bare_face": "each element's outermost atom lies at a depth of 0.0 Å for Te, 1.4 Å for Al and 1.6 Å for Ba", "hse06_gap_eV": 2.01, "r2scan_rvv10_gap_without_spin_orbit_coupling_eV": 1.94, "spin_orbit_coupling_included": true, "bare_ionisation_energy_eV": 5.72, "bare_electron_affinity_eV": 3.7}, "film": {"formula": "HfSiO4", "space_group": "I4_1/amd", "lattice_lengths_A": [6.557, 6.557, 5.963], "face": "(101)", "cells_in_the_ending": 1, "outer_planes_before_relaxing": "Hf, O₃ at 0.4 Å, SiO at 1.1 Å, SiO at 2.2 Å", "on_the_relaxed_bare_face": "each element's outermost atom lies at a depth of 0.0 Å for O, 0.1 Å for Hf and 0.7 Å for Si", "note": "The lattice lengths are the unstrained crystal's, and the bare levels the strained film's.", "hse06_gap_eV": 7.29, "r2scan_rvv10_gap_without_spin_orbit_coupling_eV": 6.06, "spin_orbit_coupling_included": true, "bare_ionisation_energy_eV": 7.0, "bare_electron_affinity_eV": -0.29}, "fit": "2 cells of HfSiO₄(101) on 1 of BaAl₂Te₄(100), with [010] along [001], in 57.4 Å² and 155 atoms; the film is strained by +2.5% and −3.6% in the plane and +1.2% along its normal", "values": {"valence_offset_eV": -2.77, "conduction_offset_eV": 2.51, "work_of_separation_J_per_m2": 0.66, "shortest_distance_across_A": 2.62, "interface_dipole_eV": -1.49, "alignment": "straddling (type I), with the lower conduction edge in BaAl₂Te₄ and the higher valence edge in BaAl₂Te₄"}, "standard_errors": {}, "definitions": {"valence_offset_eV": "The film's valence edge less the substrate's.", "conduction_offset_eV": "The film's conduction edge less the substrate's.", "work_of_separation_J_per_m2": "The energy to part the interface into two relaxed slabs, with the film still strained.", "shortest_distance_across_A": "The shortest distance between an atom of the substrate and one of the film.", "interface_dipole_eV": "How far joining raises the film's levels against the substrate's, from where a common vacuum level puts them."}, "search": ["the learned potential PET-MAD, with D3's dispersion, relaxed 32 placings, and has a work of separation of 0.49 J/m² for this one", "BaAl₂Te₄ ends, before relaxing and in one cell of its face, in Te₂, BaAl₂ at 1.4 Å, Te₂ at 2.9 Å", "HfSiO₄ ends, before relaxing and in one cell of its face, in Hf, O₃ at 0.4 Å, SiO at 1.1 Å, SiO at 2.2 Å"], "other_endings": [], "bonding": "shortest distance across 2.62 Å (O–Ba, the film's atom first); contacts within 1.17 times their covalent radii and 0.7 Å of both atoms' shortest: O–Ba 3.5 per nm² at 2.62–2.63 Å, Hf–Te 3.5 per nm² at 2.92–3.10 Å, Si–Ba 1.7 per nm² at 3.23 Å", "structure": {"cell_A": [[6.718, 0.0, 0.0], [0.0, 8.543, 0.0], [0.0, 0.0, 57.6]], "symbols": "Te Te Ba Al Al Te Te Te Te Ba Al Al Te Te Te Te Ba Al Al Te Te Te Te Ba Al Al Te Te Te Te Ba Al Al Te Te Hf O O O O Si Si O O O O Hf Hf O O O O Si Si O O O O Hf Hf O O O O Si Si O O O O Hf Hf O O O O Si Si O O O O Hf Hf O O O O Si Si O O O O Hf Hf O O O O Si Si O O O O Hf Hf O O O O Si Si O O O O Hf Hf O O O O Si Si O O O O Hf Hf O O O O Si Si O O O O Hf Hf O O O O Si Si O O O O Hf", "substrate_atoms": 35, "positions_from_the_learned_potential_A": [[5.04, 5.76, 7.2], [1.68, 2.79, 7.2], [6.72, 8.54, 8.81], [6.72, 4.27, 8.56], [3.36, 4.28, 8.59], [1.68, 5.7, 10.05], [5.04, 2.84, 10.05], [5.03, 7.1, 11.51], [1.69, 1.44, 11.51], [0.0, 4.27, 12.94], [0.0, 0.0, 12.94], [3.36, 0.0, 12.94], [1.69, 7.11, 14.37], [5.03, 1.44, 14.37], [5.03, 5.71, 15.77], [1.69, 2.84, 15.77], [0.0, 0.0, 17.21], [0.0, 4.27, 17.21], [3.36, 4.27, 17.21], [1.69, 5.71, 18.64], [5.03, 2.84, 18.64], [5.03, 7.11, 20.04], [1.69, 1.44, 20.04], [0.0, 4.27, 21.48], [0.0, 0.0, 21.48], [3.36, 0.0, 21.48], [1.68, 7.13, 22.95], [5.04, 1.4, 22.94], [5.04, 5.77, 24.29], [1.65, 2.81, 24.29], [6.68, 8.44, 25.87], [6.69, 4.27, 25.7], [3.32, 4.32, 25.61], [1.69, 5.69, 27.09], [4.95, 2.68, 26.83], [5.28, 8.32, 50.26], [0.57, 8.14, 50.4], [3.27, 8.14, 50.4], [5.28, 6.33, 49.92], [5.28, 1.69, 49.6], [5.28, 3.35, 49.68], [5.28, 6.47, 48.34], [5.28, 8.12, 48.24], [5.28, 3.48, 47.98], [6.53, 5.87, 47.52], [4.03, 5.87, 47.52], [5.28, 1.42, 47.27], [5.28, 4.65, 46.14], [4.05, 0.15, 45.81], [6.52, 0.13, 45.81], [5.28, 2.55, 45.54], [5.25, 6.4, 45.04], [5.28, 8.01, 45.03], [5.28, 2.69, 43.92], [5.31, 4.3, 43.9], [5.29, 8.15, 43.4], [3.14, 6.3, 43.1], [0.68, 6.29, 43.12], [5.28, 6.04, 42.81], [5.28, 0.79, 41.67], [4.06, 4.8, 41.38], [6.52, 4.82, 41.36], [5.28, 7.23, 41.08], [5.25, 2.53, 40.58], [5.28, 4.14, 40.56], [5.28, 7.37, 39.45], [5.31, 0.43, 39.44], [5.29, 4.28, 38.94], [6.5, 6.7, 38.63], [4.04, 6.69, 38.65], [5.28, 2.17, 38.34], [5.28, 5.47, 37.21], [4.06, 0.94, 36.92], [6.52, 0.96, 36.89], [5.28, 3.36, 36.61], [5.25, 7.21, 36.11], [5.28, 0.27, 36.1], [5.28, 3.5, 34.99], [5.31, 5.11, 34.97], [5.27, 0.4, 34.46], [3.15, 7.09, 34.2], [0.67, 7.11, 34.21], [5.27, 6.86, 33.86], [5.28, 1.56, 32.72], [4.03, 5.65, 32.49], [6.52, 5.64, 32.51], [5.31, 8.02, 31.98], [5.27, 3.39, 31.8], [5.28, 5.03, 31.68], [5.3, 8.18, 30.29], [5.28, 1.28, 30.4], [5.3, 5.19, 30.1], [6.62, 7.7, 29.46], [3.95, 7.64, 29.57], [5.27, 3.2, 29.72], [1.92, 4.05, 50.26], [3.93, 3.87, 50.4], [6.63, 3.87, 50.4], [1.92, 2.06, 49.92], [1.92, 5.96, 49.6], [1.92, 7.62, 49.68], [1.92, 2.2, 48.34], [1.92, 3.85, 48.24], [1.92, 7.75, 47.98], [3.17, 1.6, 47.52], [0.67, 1.6, 47.52], [1.92, 5.69, 47.27], [1.92, 0.37, 46.14], [0.69, 4.42, 45.81], [3.16, 4.4, 45.81], [1.92, 6.82, 45.54], [1.89, 2.13, 45.04], [1.92, 3.74, 45.03], [1.92, 6.96, 43.92], [1.95, 0.03, 43.9], [1.93, 3.88, 43.4], [6.5, 2.03, 43.1], [4.04, 2.01, 43.12], [1.92, 1.76, 42.81], [1.92, 5.07, 41.67], [0.7, 0.53, 41.38], [3.16, 0.55, 41.36], [1.92, 2.96, 41.08], [1.89, 6.81, 40.58], [1.92, 8.41, 40.56], [1.92, 3.1, 39.45], [1.95, 4.7, 39.44], [1.93, 0.01, 38.94], [3.14, 2.43, 38.63], [0.68, 2.42, 38.65], [1.92, 6.44, 38.34], [1.92, 1.2, 37.21], [0.7, 5.21, 36.92], [3.16, 5.23, 36.89], [1.92, 7.63, 36.61], [1.89, 2.94, 36.11], [1.92, 4.55, 36.1], [1.92, 7.77, 34.99], [1.95, 0.84, 34.97], [1.91, 4.68, 34.48], [6.51, 2.8, 34.21], [4.03, 2.83, 34.22], [1.92, 2.59, 33.87], [1.91, 5.84, 32.76], [0.68, 1.38, 32.46], [3.17, 1.37, 32.47], [1.91, 3.76, 32.09], [1.91, 7.67, 31.76], [1.92, 0.76, 31.65], [1.91, 3.89, 30.42], [1.9, 5.55, 30.51], [1.93, 0.86, 30.06], [3.25, 3.38, 29.71], [0.58, 3.36, 29.69], [1.95, 7.41, 29.72]], "relaxed_positions_A": [[5.04, 5.76, 7.2], [1.68, 2.79, 7.2], [6.72, 8.54, 8.81], [6.72, 4.27, 8.56], [3.36, 4.28, 8.59], [1.68, 5.7, 10.05], [5.04, 2.84, 10.05], [5.03, 7.1, 11.51], [1.69, 1.44, 11.51], [0.0, 4.27, 12.94], [0.0, 0.0, 12.94], [3.36, 0.0, 12.94], [1.69, 7.11, 14.37], [5.03, 1.44, 14.37], [5.03, 5.71, 15.77], [1.69, 2.84, 15.77], [0.0, 0.0, 17.21], [0.0, 4.27, 17.21], [3.36, 4.27, 17.21], [1.69, 5.71, 18.64], [5.03, 2.84, 18.64], [5.03, 7.11, 20.04], [1.69, 1.44, 20.04], [0.0, 4.27, 21.48], [0.0, 0.0, 21.48], [3.36, 0.0, 21.48], [1.69, 7.12, 22.91], [5.04, 1.39, 22.95], [5.12, 5.79, 24.3], [1.73, 2.77, 24.33], [5.24, 7.57, 27.26], [6.84, 4.29, 25.61], [3.39, 4.29, 25.54], [1.8, 5.94, 27.01], [5.1, 2.73, 26.84], [5.26, 8.36, 50.31], [0.55, 8.17, 50.44], [3.25, 8.18, 50.45], [5.25, 6.37, 49.96], [5.26, 1.73, 49.64], [5.26, 3.38, 49.73], [5.25, 6.51, 48.39], [5.25, 8.15, 48.29], [5.26, 3.52, 48.03], [6.5, 5.91, 47.56], [4.01, 5.9, 47.57], [5.26, 1.45, 47.32], [5.26, 4.68, 46.19], [4.02, 0.18, 45.86], [6.5, 0.17, 45.85], [5.25, 2.59, 45.59], [5.22, 6.44, 45.09], [5.26, 8.04, 45.08], [5.26, 2.73, 43.96], [5.29, 4.33, 43.95], [5.26, 8.18, 43.45], [3.12, 6.33, 43.14], [0.66, 6.32, 43.17], [5.26, 6.07, 42.85], [5.26, 0.83, 41.72], [4.03, 4.84, 41.43], [6.49, 4.86, 41.41], [5.25, 7.26, 41.12], [5.22, 2.57, 40.62], [5.26, 4.18, 40.61], [5.26, 7.4, 39.5], [5.29, 0.47, 39.49], [5.26, 4.31, 38.98], [6.48, 6.74, 38.68], [4.02, 6.72, 38.7], [5.26, 2.2, 38.39], [5.26, 5.51, 37.25], [4.03, 0.97, 36.97], [6.49, 0.99, 36.94], [5.25, 3.4, 36.66], [5.22, 7.24, 36.16], [5.26, 0.31, 36.14], [5.26, 3.54, 35.03], [5.29, 5.14, 35.02], [5.25, 0.44, 34.51], [3.13, 7.13, 34.25], [0.65, 7.14, 34.25], [5.25, 6.89, 33.92], [5.25, 1.63, 32.79], [4.01, 5.68, 32.53], [6.5, 5.7, 32.53], [5.25, 8.05, 32.05], [5.26, 3.44, 31.83], [5.26, 5.06, 31.71], [5.25, 8.24, 30.42], [5.25, 1.33, 30.46], [5.25, 5.24, 30.12], [6.54, 7.71, 29.54], [3.95, 7.71, 29.54], [5.25, 3.24, 29.72], [1.9, 4.09, 50.31], [3.91, 3.9, 50.44], [6.6, 3.91, 50.45], [1.9, 2.09, 49.96], [1.9, 6.0, 49.64], [1.9, 7.65, 49.73], [1.89, 2.23, 48.39], [1.9, 3.88, 48.29], [1.9, 7.79, 48.03], [3.14, 1.64, 47.56], [0.65, 1.63, 47.57], [1.9, 5.72, 47.32], [1.9, 0.41, 46.19], [0.66, 4.45, 45.86], [3.14, 4.44, 45.85], [1.89, 6.86, 45.59], [1.87, 2.16, 45.09], [1.9, 3.77, 45.08], [1.9, 7.0, 43.96], [1.93, 0.06, 43.95], [1.9, 3.91, 43.45], [6.48, 2.06, 43.14], [4.02, 2.05, 43.17], [1.9, 1.8, 42.85], [1.9, 5.1, 41.72], [0.67, 0.57, 41.43], [3.13, 0.58, 41.41], [1.89, 2.99, 41.12], [1.87, 6.84, 40.62], [1.9, 8.45, 40.61], [1.9, 3.13, 39.5], [1.93, 4.74, 39.49], [1.9, 0.04, 38.98], [3.12, 2.47, 38.68], [0.66, 2.45, 38.7], [1.9, 6.48, 38.39], [1.9, 1.23, 37.25], [0.67, 5.24, 36.97], [3.13, 5.26, 36.94], [1.89, 7.67, 36.66], [1.87, 2.97, 36.16], [1.9, 4.58, 36.14], [1.9, 7.81, 35.03], [1.93, 0.87, 35.02], [1.89, 4.71, 34.52], [6.49, 2.84, 34.25], [4.01, 2.86, 34.25], [1.89, 2.62, 33.92], [1.89, 5.87, 32.8], [0.65, 1.39, 32.51], [3.14, 1.4, 32.5], [1.88, 3.8, 32.13], [1.9, 7.69, 31.78], [1.9, 0.79, 31.69], [1.89, 3.93, 30.46], [1.89, 5.59, 30.55], [1.89, 0.87, 30.09], [3.23, 3.4, 29.78], [0.55, 3.4, 29.75], [1.88, 7.43, 29.73]], "largest_force_eV_per_A": 0.058}, "notes_on_the_results": {"warnings": ["The joined cell has rearranged, moving an atom of Ba in BaAl₂Te₄ by 2.3 Å, and another search could end elsewhere."]}, "run_times": ["structure search with the learned potential PET-MAD and D3 (155 atoms): 426 s on 16 vCPUs (AMD EPYC).", "r²SCAN+rVV10 potentials and edges of a bulk crystal in our DFT code, 2 runs (12 to 14 atoms): 7 s each on 16 vCPUs (AMD EPYC).", "HSE06 band edges of a bulk crystal in our DFT code, 2 runs (12 to 14 atoms): 13 to 29 s each on 16 vCPUs (Intel Xeon).", "r²SCAN+rVV10 relaxation of a slab in our DFT code, 3 runs (35 to 155 atoms): 76 to 519 s each on 16 vCPUs (AMD EPYC, Intel Xeon).", "r²SCAN+rVV10 single point of a slab in our DFT code, 3 runs (35 to 155 atoms): 24 to 228 s each on 16 vCPUs (AMD EPYC, Intel Xeon)."]}